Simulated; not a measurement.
{"reaction": "WF6 + GeH2 → W(GeH2F)F5", "what": "Insertion in the gas: GeH2 inserts into the W–F bond.", "about": "One reaction of two uncharged molecules in the gas. The first is a precursor for atomic layer or chemical vapour deposition, a fragment of one or the product of its earlier exchanges, and the other a co-reactant, etchant, by-product or radical that it may meet. Such reactions run where doses overlap, and are only analogues of those on a surface. The reaction was listed by rule, so the same pair may react faster in another way, and its molecules may never have been made. Each is taken as a monomer, though some, such as BH3 and many of Al's, dimerise. Formulas show which atoms are joined, and no multiple bonds.", "method": {"program": "PySCF 2.15.1, in Gaussian basis sets with density fitting. Elements beyond Kr have scalar-relativistic core potentials, and lighter ones no relativity.", "search": "The learned potential OrbMol-v2 searched each molecule's shapes, conformers and spins. It sought the path from random guesses with the bonds half made, and by drawing the free molecules together, and followed each saddle down on both sides. Isomers of one complex are taken to interconvert freely.", "structures": "The lowest few forms of each molecule and the lowest path's saddles were relaxed in ωB97X-D3(BJ), in def2-TZVP with def2-SVP on C and H. So were that path's intermediates, and the reactants' complex and the deepest one where the potential binds them by over 34 kJ/mol, in one whole spin. That functional also gave the harmonic vibrations (by finite differences), the dipoles, the Mayer bond orders and the Hirshfeld charges, whose free atoms are spherical, spin-restricted Hartree–Fock ones. A structure that is marked as repeated is ωB97X-V's instead, as are its vibrations.", "energies": "Single points on those structures in def2-TZVPD, with no counterpoise correction. ωB97M-V is the main method, and each molecule has the spin that is lowest in it. Open shells are unrestricted, and so is a singlet saddle, pair's complex or molecule with a partly filled d shell, where ωB97X-D3(BJ) finds that lower. Those states were tested for stability only in that functional, from which the others start. The d⁰ molecules of Cr, Ru and Os were tested too, unless a doubt says otherwise, but are taken as open shells only where all four functionals prefer that by 8 kJ/mol or more, since exact exchange favours it. Other singlet molecules are restricted and untested. r²SCAN has no exact exchange, and usually puts barriers too low. Spin–orbit coupling is left out, but for the levels of free O, OH and halogen atoms, which are from separate first-order PBE0 runs in our DFT code.", "CCSD(T)": "On restricted Hartree–Fock orbitals with a frozen core, in def2-TZVPP, plus MP2's change on going to def2-QZVPP. It isn't extrapolated to a complete basis. Transition metals' outer s and p shells, and the d shells of Ga to Br and In to I, are correlated in these valence bases with no counterpoise correction, which overbinds their saddles and complexes (by up to 26 kJ/mol, or 39%, in a few tests in MP2).", "thermal_terms": "Ideal gases at 1 bar, of rigid rotors with unscaled harmonic vibrations, each in one conformer. The entropy of modes under about 100 cm⁻¹ is damped by Grimme's formula. All the methods share these terms.", "rates": "Transition-state theory from the free reactants over each saddle, with Eckart's tunnelling. That is in series with their meeting, as hard spheres 5 Å across, and with the products' parting, by detailed balance with such a meeting (or for a single product, with its falling apart at kT/h). They're forward rates, in the limit of high pressure, with any complex in a steady state. An error of 10 kJ/mol changes one eightfold at 300 °C. The shared entropies' error can be tenfold too, and isn't in the spread."}, "known_errors": ["Against measurements on small molecules, ωB97M-V missed three of our five marks. Its reaction enthalpies are off by 7 kJ/mol on average (8%) in 27 cases with no transition metal, which passed, and by 20 (24%) in 14 with one, which missed. Its 16 rates of abstraction are off threefold on average, which passed. Its 12 other rates are off twentyfold, and their changes between like cases by 106%, which missed. The worst are its only two of transition metals: Ti(NMe2)4 with NH3 is ten million times too slow, for no known reason, and Fe(CO)4 with H2, which changes spin, 20,000 times too fast. Its 20 activation energies are off by 7 kJ/mol (42%), which missed. In that order CCSD(T), which lacks that Ti case, is off by 6%, 16%, elevenfold, eightfold and 21%. Four more cases have no calculated rate. Nearly all the rates are of silanes and germanes, and none is of Mo, W, Ru, Rh or Ir, nor of an exchange between centres, a silylation, an addition to an oxo or a transfer of O.", "In 47 random cases with a rate, most of them small, a separate search from other random starts gave one over ten times higher in 1 (2%), by 300,000 times, and over ten times lower in 2.", "DFT refines only the potential's lowest saddle for a stage, unless that fails. "], "molecules": {"WF6": {"spin": "singlet", "reacting_bonds": ["W–F 1.84 Å, order 1.09"], "charges_e": ["W +0.99"], "dipole_D": 0.0, "symmetry_number": 24}, "GeH2": {"spin": "singlet", "dipole_D": 0.05, "symmetry_number": 2}, "W(GeH2F)F5": {"spin": "singlet", "reacting_bonds": ["W–Ge 2.60 Å, order 0.90", "Ge–F 1.74 Å, order 0.93"], "charges_e": ["W +0.83", "Ge +0.34"], "dipole_D": 1.55, "symmetry_number": 1}}, "the_parted_bond_in_the_product": "W–F 3.58 Å, order 0.03", "reaction_enthalpy_at_298_K_kJ_mol": {"ωB97M-V": -61.9, "PW6B95-D3(BJ)": -70.0, "PBE0-D3(BJ)": -77.5, "r²SCAN-D4": -72.1, "CCSD(T)": -71.0, "range": "15.6 kJ/mol, 22% of their mean size", "signs": "agree"}, "of_which_zero_point_kJ_mol": 13.6, "reaction_entropy_at_298_K_J_mol_K": -129.2, "ωB97M-V_reaction_free_energy_at_1_bar_kJ_mol": {"100 °C": -13.0, "200 °C": 1.0, "300 °C": 14.9, "400 °C": 28.8}, "paths": [{"whole_spin": "singlet", "tries": 192, "path": "The lowest found. A lower one may exist.", "stages": [{"saddle_between": "the reactants' complex and an intermediate with both the old and the new bonds, by descents in DFT", "imaginary_mode_cm-1": "133i", "enthalpy_over_the_free_reactants_at_298_K_kJ_mol": {"ωB97M-V": 18.2, "PW6B95-D3(BJ)": 10.7, "PBE0-D3(BJ)": 11.7, "r²SCAN-D4": 3.5, "CCSD(T)": 19.6, "range": "16.1 kJ/mol, 126% of their mean size", "signs": "agree"}, "of_which_zero_point_kJ_mol": 6.7, "entropy_at_298_K_J_mol_K": -128.2, "parting": ["W–F 1.90 Å, order 0.85"], "forming": ["W–Ge 3.38 Å, order 0.17", "Ge–F 2.34 Å, order 0.13"], "charge_on_the_first_reactants_atoms_e": 0.06, "structure_Å": "W 0.00 0.00 0.00; F 1.64 0.81 0.01; F -0.58 1.63 0.60; F 0.06 -0.56 1.74; F -1.39 -1.27 -0.20; F -0.47 0.54 -1.68; F 1.02 -1.40 -0.61; Ge -3.31 -0.23 0.63; H -3.62 -1.53 1.48; H -4.09 -0.71 -0.65"}, {"repeated": "So it was repeated in ωB97X-V, which gave any structure and vibrations here.", "saddle_between": "an intermediate with both the old and the new bonds and the product, by descents in DFT", "imaginary_mode_cm-1": "118i", "enthalpy_over_the_free_reactants_at_298_K_kJ_mol": {"ωB97M-V": -49.4, "PW6B95-D3(BJ)": -60.4, "PBE0-D3(BJ)": -62.7, "r²SCAN-D4": -63.3, "CCSD(T)": -56.2, "range": "13.9 kJ/mol, 24% of their mean size", "signs": "agree"}, "of_which_zero_point_kJ_mol": 13.0, "entropy_at_298_K_J_mol_K": -144.5, "parting": ["W–F 2.60 Å, order 0.14"], "forming": ["W–Ge 2.58 Å, order 0.89", "Ge–F 1.79 Å, order 0.76"], "charge_on_the_first_reactants_atoms_e": -0.29, "structure_Å": "W 0.00 0.00 0.00; F -1.33 1.37 -1.76; F -0.58 1.51 0.89; F 0.08 -0.96 -1.59; F -0.83 -0.85 1.44; F 1.33 -1.16 0.55; F 1.25 1.16 -0.70; Ge -2.38 0.14 -0.98; H -3.51 0.89 -0.26; H -2.86 -0.83 -2.06"}], "lowest_complexes_found": [{"what": "an intermediate with both the old and the new bonds", "enthalpy_over_the_free_reactants_at_298_K_kJ_mol": {"ωB97M-V": -52.7, "PW6B95-D3(BJ)": -64.0, "PBE0-D3(BJ)": -63.0, "r²SCAN-D4": -67.0, "range": "14.3 kJ/mol, 23% of their mean size", "signs": "agree"}, "entropy_at_298_K_J_mol_K": -137.5, "parting": ["W–F 2.26 Å, order 0.33"], "forming": ["W–Ge 2.55 Å, order 0.87", "Ge–F 1.85 Å, order 0.61"], "charge_on_the_first_reactants_atoms_e": -0.3}]}], "rates": {"°C": [100, 200, 300, 400], "log10_rate_constant_cm3_per_molecule_and_s": {"ωB97M-V": [-15.7, -15.1, -14.6, -14.3], "PW6B95-D3(BJ)": [-14.7, -14.2, -13.9, -13.7], "PBE0-D3(BJ)": [-14.8, -14.3, -14.0, -13.8], "r²SCAN-D4": [-13.7, -13.4, -13.3, -13.1], "CCSD(T)": [-15.9, -15.2, -14.7, -14.4], "range": [2.2, 1.8, 1.4, 1.3]}, "ωB97M-V_log10_chance_per_collision": [-6.2, -5.6, -5.2, -4.9], "ωB97M-V_limited_at_300_°C_by": "a saddle", "ωB97M-V_tunnelling_factor_at_the_highest_saddle": [1.0, 1.0, 1.0, 1.0]}, "doubts": ["A single product has to lose its energy in collisions, so at a reactor's low pressure the rate can be far lower, or the product may fall apart in another way."], "run_times": ["search over shapes, conformers and spins, with the learned potential OrbMol-v2, 3 runs (3 to 10 atoms): 9 to 30 s each on 4 vCPUs (AMD EPYC, Intel Xeon).", "ωB97X-D3(BJ) relaxations and vibrations, and single points in four functionals, in PySCF, 2 runs (7 to 10 atoms): 278 to 1,583 s each on 8 vCPUs (AMD EPYC).", "ωB97X-D3(BJ) relaxations and vibrations, and single points in four functionals, in PySCF (3 atoms): 19 s on 4 vCPUs (AMD EPYC).", "search for a reaction's path, with the learned potential OrbMol-v2, 2 runs (10 atoms): 233 to 361 s each on 16 vCPUs (AMD EPYC).", "ωB97X-D3(BJ) saddle search and vibrations, and single points in four functionals, in PySCF, 2 runs (10 atoms): 2,546 to 3,278 s each on 8 vCPUs (AMD EPYC).", "ωB97X-V saddle search and vibrations, and single points in four functionals, in PySCF (10 atoms): 3,694 s on 32 vCPUs (AMD EPYC).", "ωB97X-D3(BJ) relaxation of a complex, its vibrations, and single points in four functionals, in PySCF, 2 runs (10 atoms): 929 to 973 s each on 8 vCPUs (AMD EPYC).", "CCSD(T) in a triple-zeta basis, and MP2 in that and a quadruple-zeta one, in PySCF, 3 runs (10 atoms): 2,550 to 4,317 s each on 32 vCPUs (AMD EPYC).", "CCSD(T) in a triple-zeta basis, and MP2 in that and a quadruple-zeta one, in PySCF (7 atoms): 630 s on 16 vCPUs (AMD EPYC).", "CCSD(T) in a triple-zeta basis, and MP2 in that and a quadruple-zeta one, in PySCF (3 atoms): 7 s on 4 vCPUs (AMD EPYC)."]}